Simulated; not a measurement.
{"series": "On δ-ZnCl₂(100), one Zn atom takes one CH₃CN after another", "what_changes": "their number", "about": "These values are gathered from the members' own records, and the series may have further members that aren't given here. A pair of members is compared in the methods that have both. The methods disagree on it if two put it in opposite orders, each by more than any stated margin, and it's otherwise too close to tell if one is within that margin. Signs are counted likewise. A percentage is null where the mean size is within the margin. Agreement between methods doesn't show that they're right.", "quantities": [{"quantity": "the energy to take up the last ligand, in eV", "methods_and_checks": ["A model of a step in thermal atomic layer etching. Materials and reagents are varied systematically, so this pair needn't be a known or workable etch. Each value is the energy of its equation's right side less the left, so a large positive one is a very unfavourable step. What isn't in square brackets is a gas. Each gas is the one written molecule, though some would condense or form dimers, as those of Al and Ga do strongly. Plane-wave PAW DFT, with no zero-point terms. Learned potentials proposed the structures, r²SCAN+rVV10 converged them, and any other method is a single point on those. RPBE has no dispersion term, so can put a state that dispersion binds, as it does a large adsorbed molecule, far too high. This sort of step hasn't been checked against measurements on surfaces. With two or more ligands on the atom, one search alone can miss a far lower form. "], "members": [{"member": "1", "note": "[surface] + CH₃CN → [Zn with 1 CH₃CN].", "r²SCAN+rVV10": -0.49, "HSE06-D3(BJ)": -0.46, "rev-vdW-DF2": -0.41, "RPBE": 0.08, "ωB97M-V": -0.48}, {"member": "2", "note": "[Zn with 1 CH₃CN] + CH₃CN → [Zn with 2 CH₃CN]. With 2 CH₃CN, 1 of the surface's own Cl has gone to a new site, and that state's energy includes this, on which the methods can differ much.", "r²SCAN+rVV10": -0.53, "HSE06-D3(BJ)": -0.42, "rev-vdW-DF2": -0.4, "RPBE": 0.36, "ωB97M-V": -0.55}], "agreement": {"margin": 0.03, "all methods but RPBE": {"on_each_member's_sign": {"agree": 2, "disagree": 0}, "on_each_pair's_order": {"agree": 0, "disagree": 1}}, "all methods": {"on_each_member's_sign": {"agree": 0, "disagree": 2}, "on_each_pair's_order": {"agree": 0, "disagree": 1}}, "HSE06-D3(BJ) against r²SCAN+rVV10": {"on_each_member's_sign": {"agree": 2, "disagree": 0}, "on_each_pair's_order": {"agree": 0, "disagree": 1}, "mean_difference": 0.07, "mean_absolute_difference_as_percent_of_the_mean_size": 13.7, "mean_absolute_difference_in_changes_between_members_as_percent_of_their_mean_size": 200.0}, "rev-vdW-DF2 against r²SCAN+rVV10": {"on_each_member's_sign": {"agree": 2, "disagree": 0}, "on_each_pair's_order": {"agree": 0, "disagree": 0, "too_close_to_tell": 1}, "mean_difference": 0.105, "mean_absolute_difference_as_percent_of_the_mean_size": 20.6, "mean_absolute_difference_in_changes_between_members_as_percent_of_their_mean_size": 125.0}, "ωB97M-V against r²SCAN+rVV10": {"on_each_member's_sign": {"agree": 2, "disagree": 0}, "on_each_pair's_order": {"agree": 1, "disagree": 0}, "mean_difference": -0.005, "mean_absolute_difference_as_percent_of_the_mean_size": 2.9, "mean_absolute_difference_in_changes_between_members_as_percent_of_their_mean_size": 75.0}, "RPBE against r²SCAN+rVV10": {"on_each_member's_sign": {"agree": 0, "disagree": 2}, "on_each_pair's_order": {"agree": 0, "disagree": 1}, "mean_difference": 0.73, "mean_absolute_difference_as_percent_of_the_mean_size": 143.1, "mean_absolute_difference_in_changes_between_members_as_percent_of_their_mean_size": 800.0}}}, {"quantity": "the energy for the atom to leave with its ligands, in eV", "methods_and_checks": ["A model of a step in thermal atomic layer etching. Materials and reagents are varied systematically, so this pair needn't be a known or workable etch. Each value is the energy of its equation's right side less the left, so a large positive one is a very unfavourable step. What isn't in square brackets is a gas. Each gas is the one written molecule, though some would condense or form dimers, as those of Al and Ga do strongly. Plane-wave PAW DFT, with no zero-point terms. Learned potentials proposed the structures, r²SCAN+rVV10 converged them, and any other method is a single point on those. RPBE has no dispersion term, so can put a state that dispersion binds, as it does a large adsorbed molecule, far too high. This sort of step hasn't been checked against measurements on surfaces. With two or more ligands on the atom, one search alone can miss a far lower form. "], "members": [{"member": "1", "note": "[Zn with 1 CH₃CN] → [vacancy] + ZnCl₂(CH₃CN). In r²SCAN+rVV10 the vacancy can heal by 0.8 eV.", "r²SCAN+rVV10": 2.39, "HSE06-D3(BJ)": 2.45, "rev-vdW-DF2": 2.09, "RPBE": 0.74, "ωB97M-V": 2.38}, {"member": "2", "note": "[Zn with 2 CH₃CN] → [vacancy] + ZnCl₂(CH₃CN)₂. With 2 CH₃CN, 1 of the surface's own Cl has gone to a new site, and that state's energy includes this, on which the methods can differ much. In r²SCAN+rVV10 the vacancy can heal by 0.8 eV.", "r²SCAN+rVV10": 2.35, "HSE06-D3(BJ)": 2.37, "rev-vdW-DF2": 2.06, "RPBE": 0.17, "ωB97M-V": 2.44}], "agreement": {"margin": 0.03, "all methods but RPBE": {"on_each_member's_sign": {"agree": 2, "disagree": 0}, "on_each_pair's_order": {"agree": 0, "disagree": 1}}, "all methods": {"on_each_member's_sign": {"agree": 2, "disagree": 0}, "on_each_pair's_order": {"agree": 0, "disagree": 1}}, "HSE06-D3(BJ) against r²SCAN+rVV10": {"on_each_member's_sign": {"agree": 2, "disagree": 0}, "on_each_pair's_order": {"agree": 1, "disagree": 0}, "mean_difference": 0.04, "mean_absolute_difference_as_percent_of_the_mean_size": 1.7, "mean_absolute_difference_in_changes_between_members_as_percent_of_their_mean_size": 100.0}, "rev-vdW-DF2 against r²SCAN+rVV10": {"on_each_member's_sign": {"agree": 2, "disagree": 0}, "on_each_pair's_order": {"agree": 0, "disagree": 0, "too_close_to_tell": 1}, "mean_difference": -0.295, "mean_absolute_difference_as_percent_of_the_mean_size": 12.4, "mean_absolute_difference_in_changes_between_members_as_percent_of_their_mean_size": 25.0}, "ωB97M-V against r²SCAN+rVV10": {"on_each_member's_sign": {"agree": 2, "disagree": 0}, "on_each_pair's_order": {"agree": 0, "disagree": 1}, "mean_difference": 0.04, "mean_absolute_difference_as_percent_of_the_mean_size": 2.1, "mean_absolute_difference_in_changes_between_members_as_percent_of_their_mean_size": 250.0}, "RPBE against r²SCAN+rVV10": {"on_each_member's_sign": {"agree": 2, "disagree": 0}, "on_each_pair's_order": {"agree": 1, "disagree": 0}, "mean_difference": -1.92, "mean_absolute_difference_as_percent_of_the_mean_size": 80.8, "mean_absolute_difference_in_changes_between_members_as_percent_of_their_mean_size": 1325.0}}}, {"quantity": "the energy of the whole removal from this site, in eV", "methods_and_checks": ["A model of a step in thermal atomic layer etching. Materials and reagents are varied systematically, so this pair needn't be a known or workable etch. Each value is the energy of its equation's right side less the left, so a large positive one is a very unfavourable step. What isn't in square brackets is a gas. Each gas is the one written molecule, though some would condense or form dimers, as those of Al and Ga do strongly. Plane-wave PAW DFT, with no zero-point terms. Learned potentials proposed the structures, r²SCAN+rVV10 converged them, and any other method is a single point on those. RPBE has no dispersion term, so can put a state that dispersion binds, as it does a large adsorbed molecule, far too high. This sort of step hasn't been checked against measurements on surfaces. With two or more ligands on the atom, one search alone can miss a far lower form. "], "members": [{"member": "1", "note": "[surface] + CH₃CN → [vacancy] + ZnCl₂(CH₃CN). In r²SCAN+rVV10 the vacancy can heal by 0.8 eV.", "r²SCAN+rVV10": 1.9, "HSE06-D3(BJ)": 1.98, "rev-vdW-DF2": 1.69, "RPBE": 0.82, "ωB97M-V": 1.89}, {"member": "2", "note": "[surface] + 2 CH₃CN → [vacancy] + ZnCl₂(CH₃CN)₂. In r²SCAN+rVV10 the vacancy can heal by 0.8 eV.", "r²SCAN+rVV10": 1.33, "HSE06-D3(BJ)": 1.49, "rev-vdW-DF2": 1.25, "RPBE": 0.61, "ωB97M-V": 1.41}], "agreement": {"margin": 0.03, "all methods but RPBE": {"on_each_member's_sign": {"agree": 2, "disagree": 0}, "on_each_pair's_order": {"agree": 1, "disagree": 0}}, "all methods": {"on_each_member's_sign": {"agree": 2, "disagree": 0}, "on_each_pair's_order": {"agree": 1, "disagree": 0}}, "HSE06-D3(BJ) against r²SCAN+rVV10": {"on_each_member's_sign": {"agree": 2, "disagree": 0}, "on_each_pair's_order": {"agree": 1, "disagree": 0}, "mean_difference": 0.12, "mean_absolute_difference_as_percent_of_the_mean_size": 7.4, "mean_absolute_difference_in_changes_between_members_as_percent_of_their_mean_size": 14.0}, "rev-vdW-DF2 against r²SCAN+rVV10": {"on_each_member's_sign": {"agree": 2, "disagree": 0}, "on_each_pair's_order": {"agree": 1, "disagree": 0}, "mean_difference": -0.145, "mean_absolute_difference_as_percent_of_the_mean_size": 9.0, "mean_absolute_difference_in_changes_between_members_as_percent_of_their_mean_size": 22.8}, "ωB97M-V against r²SCAN+rVV10": {"on_each_member's_sign": {"agree": 2, "disagree": 0}, "on_each_pair's_order": {"agree": 1, "disagree": 0}, "mean_difference": 0.035, "mean_absolute_difference_as_percent_of_the_mean_size": 2.8, "mean_absolute_difference_in_changes_between_members_as_percent_of_their_mean_size": 15.8}, "RPBE against r²SCAN+rVV10": {"on_each_member's_sign": {"agree": 2, "disagree": 0}, "on_each_pair's_order": {"agree": 1, "disagree": 0}, "mean_difference": -0.9, "mean_absolute_difference_as_percent_of_the_mean_size": 55.7, "mean_absolute_difference_in_changes_between_members_as_percent_of_their_mean_size": 63.2}}}, {"quantity": "the energy of the whole removal from the bulk crystal, in eV", "methods_and_checks": ["A model of a step in thermal atomic layer etching. Materials and reagents are varied systematically, so this pair needn't be a known or workable etch. Each value is the energy of its equation's right side less the left, so a large positive one is a very unfavourable step. What isn't in square brackets is a gas. Each gas is the one written molecule, though some would condense or form dimers, as those of Al and Ga do strongly. Plane-wave PAW DFT, with no zero-point terms. Learned potentials proposed the structures, r²SCAN+rVV10 converged them, and any other method is a single point on those. RPBE has no dispersion term, so can put a state that dispersion binds, as it does a large adsorbed molecule, far too high. This sort of step hasn't been checked against measurements on surfaces. With two or more ligands on the atom, one search alone can miss a far lower form. "], "members": [{"member": "1", "note": "[Zn's share of the crystal] + CH₃CN → ZnCl₂(CH₃CN).", "r²SCAN+rVV10": 0.93, "HSE06-D3(BJ)": 0.98, "rev-vdW-DF2": 0.77, "RPBE": 0.09, "ωB97M-V": 0.94}, {"member": "2", "note": "[Zn's share of the crystal] + 2 CH₃CN → ZnCl₂(CH₃CN)₂.", "r²SCAN+rVV10": 0.36, "HSE06-D3(BJ)": 0.49, "rev-vdW-DF2": 0.33, "RPBE": -0.12, "ωB97M-V": 0.45}], "agreement": {"margin": 0.03, "all methods but RPBE": {"on_each_member's_sign": {"agree": 2, "disagree": 0}, "on_each_pair's_order": {"agree": 1, "disagree": 0}}, "all methods": {"on_each_member's_sign": {"agree": 1, "disagree": 1}, "on_each_pair's_order": {"agree": 1, "disagree": 0}}, "HSE06-D3(BJ) against r²SCAN+rVV10": {"on_each_member's_sign": {"agree": 2, "disagree": 0}, "on_each_pair's_order": {"agree": 1, "disagree": 0}, "mean_difference": 0.09, "mean_absolute_difference_as_percent_of_the_mean_size": 14.0, "mean_absolute_difference_in_changes_between_members_as_percent_of_their_mean_size": 14.0}, "rev-vdW-DF2 against r²SCAN+rVV10": {"on_each_member's_sign": {"agree": 2, "disagree": 0}, "on_each_pair's_order": {"agree": 1, "disagree": 0}, "mean_difference": -0.095, "mean_absolute_difference_as_percent_of_the_mean_size": 14.7, "mean_absolute_difference_in_changes_between_members_as_percent_of_their_mean_size": 22.8}, "ωB97M-V against r²SCAN+rVV10": {"on_each_member's_sign": {"agree": 2, "disagree": 0}, "on_each_pair's_order": {"agree": 1, "disagree": 0}, "mean_difference": 0.05, "mean_absolute_difference_as_percent_of_the_mean_size": 7.8, "mean_absolute_difference_in_changes_between_members_as_percent_of_their_mean_size": 14.0}, "RPBE against r²SCAN+rVV10": {"on_each_member's_sign": {"agree": 1, "disagree": 1}, "on_each_pair's_order": {"agree": 1, "disagree": 0}, "mean_difference": -0.66, "mean_absolute_difference_as_percent_of_the_mean_size": 102.3, "mean_absolute_difference_in_changes_between_members_as_percent_of_their_mean_size": 63.2}}}]}